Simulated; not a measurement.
{"reaction": "V(N(CH3)2)4 + HCOOH → V(N(CH3)2)3(HCOO) + HN(CH3)2", "what": "Protolysis in the gas: the HCOO of HCOOH takes the place of N(CH3)2 on V, and that leaves with its H.", "abbreviations": {"HCOO": "formate"}, "about": "One reaction of two uncharged molecules in the gas. The first is a precursor for atomic layer or chemical vapour deposition, a fragment of one or the product of its earlier exchanges, and the other a co-reactant, etchant, by-product or radical that it may meet. Such reactions run where doses overlap, and are only analogues of those on a surface. The reaction was listed by rule, so the same pair may react faster in another way, and its molecules may never have been made. Each is taken as a monomer, though some, such as BH3 and many of Al's, dimerise. Formulas show which atoms are joined, and no multiple bonds.", "method": {"program": "PySCF 2.15.1, in Gaussian basis sets with density fitting. Elements beyond Kr have scalar-relativistic core potentials, and lighter ones no relativity.", "search": "The learned potential OrbMol-v2 searched each molecule's shapes, conformers and spins. It sought the path from random guesses with the bonds half made, and by drawing the free molecules together, and followed each saddle down on both sides. Isomers of one complex are taken to interconvert freely.", "structures": "The lowest few forms of each molecule and the lowest path's saddles were relaxed in ωB97X-D3(BJ), in def2-TZVP with def2-SVP on C and H. So were that path's intermediates, and the reactants' complex and the deepest one where the potential binds them by over 34 kJ/mol, in one whole spin. That functional also gave the harmonic vibrations (by finite differences), the dipoles, the Mayer bond orders and the Hirshfeld charges, whose free atoms are spherical, spin-restricted Hartree–Fock ones.", "energies": "Single points on those structures in def2-TZVPD, with no counterpoise correction. ωB97M-V is the main method, and each molecule has the spin that is lowest in it. Open shells are unrestricted, and so is a singlet saddle, pair's complex or molecule with a partly filled d shell, where ωB97X-D3(BJ) finds that lower. Those states were tested for stability only in that functional, from which the others start. The d⁰ molecules of Cr, Ru and Os were tested too, unless a doubt says otherwise, but are taken as open shells only where all four functionals prefer that by 8 kJ/mol or more, since exact exchange favours it. Other singlet molecules are restricted and untested. r²SCAN has no exact exchange, and usually puts barriers too low. Spin–orbit coupling is left out, but for the levels of free O, OH and halogen atoms, which are from separate first-order PBE0 runs in our DFT code.", "thermal_terms": "Ideal gases at 1 bar, of rigid rotors with unscaled harmonic vibrations, each in one conformer. The entropy of modes under about 100 cm⁻¹ is damped by Grimme's formula. All the methods share these terms.", "rates": "Transition-state theory from the free reactants over each saddle, with Eckart's tunnelling. That is in series with their meeting, as hard spheres 5 Å across, and with the products' parting, by detailed balance with such a meeting (or for a single product, with its falling apart at kT/h). They're forward rates, in the limit of high pressure, with any complex in a steady state. An error of 10 kJ/mol changes one eightfold at 300 °C. The shared entropies' error can be tenfold too, and isn't in the spread."}, "known_errors": ["Against measurements on small molecules, ωB97M-V missed three of our five marks. Its reaction enthalpies are off by 7 kJ/mol on average (8%) in 27 cases with no transition metal, which passed, and by 20 (24%) in 14 with one, which missed. Its 16 rates of abstraction are off threefold on average, which passed. Its 12 other rates are off twentyfold, and their changes between like cases by 106%, which missed. The worst are its only two of transition metals: Ti(NMe2)4 with NH3 is ten million times too slow, for no known reason, and Fe(CO)4 with H2, which changes spin, 20,000 times too fast. Its 20 activation energies are off by 7 kJ/mol (42%), which missed. In that order CCSD(T), which lacks that Ti case, is off by 6%, 16%, elevenfold, eightfold and 21%. Four more cases have no calculated rate. Nearly all the rates are of silanes and germanes, and none is of Mo, W, Ru, Rh or Ir, nor of an exchange between centres, a silylation, an addition to an oxo or a transfer of O.", "In 47 random cases with a rate, most of them small, a separate search from other random starts gave one over ten times higher in 1 (2%), by 300,000 times, and over ten times lower in 2.", "DFT refines only the potential's lowest saddle for a stage, unless that fails. "], "molecules": {"V(N(CH3)2)4": {"spin": "doublet", "reacting_bonds": ["V–N 1.85 Å, order 0.95"], "charges_e": ["V +0.43"], "dipole_D": 0.0, "symmetry_number": 4}, "HCOOH": {"spin": "singlet", "reacting_bonds": ["H–O 0.97 Å, order 0.95"], "dipole_D": 1.52, "symmetry_number": 1}, "V(N(CH3)2)3(HCOO)": {"spin": "doublet", "reacting_bonds": ["V–O 2.01 Å, order 0.55; summed over that group's 2 donor atoms, 0.94"], "charges_e": ["V +0.44"], "dipole_D": 1.71, "symmetry_number": 1}, "HN(CH3)2": {"spin": "singlet", "reacting_bonds": ["H–N 1.01 Å, order 0.98"], "dipole_D": 1.07, "symmetry_number": 1}}, "reaction_enthalpy_at_298_K_kJ_mol": {"ωB97M-V": -66.3, "PW6B95-D3(BJ)": -66.4, "PBE0-D3(BJ)": -57.1, "r²SCAN-D4": -66.2, "range": "9.3 kJ/mol, 15% of their mean size", "signs": "agree"}, "of_which_zero_point_kJ_mol": 5.6, "reaction_entropy_at_298_K_J_mol_K": 3.7, "ωB97M-V_reaction_free_energy_at_1_bar_kJ_mol": {"100 °C": -68.1, "200 °C": -69.2, "300 °C": -70.3, "400 °C": -71.5}, "paths": [{"whole_spin": "doublet", "tries": 296, "path": "The lowest found. A lower one may exist.", "stages": [{"imaginary_mode_cm-1": "100i", "enthalpy_over_the_free_reactants_at_298_K_kJ_mol": {"ωB97M-V": -33.6, "PW6B95-D3(BJ)": -32.0, "PBE0-D3(BJ)": -34.7, "r²SCAN-D4": -42.6, "range": "10.6 kJ/mol, 30% of their mean size", "signs": "agree"}, "of_which_zero_point_kJ_mol": 3.6, "entropy_at_298_K_J_mol_K": -191.4, "parting": ["V–N 1.95 Å, order 0.71", "H–O 1.09 Å, order 0.75"], "forming": ["V–O 2.94 Å, order 0.14", "H–N 1.48 Å, order 0.24"], "charge_on_the_first_reactants_atoms_e": 0.12, "spin_on_them": 1.0, "structure_Å": "V 0.00 0.00 0.00; C -1.22 0.62 -2.53; H -2.13 0.30 -2.00; H -1.51 1.40 -3.26; H -0.84 -0.25 -3.09; N -0.24 1.12 -1.58; C 1.01 1.47 -2.25; H 1.77 1.79 -1.52; H 0.86 2.30 -2.97; H 1.42 0.61 -2.82; C -1.58 -1.75 1.62; H -1.71 -1.48 2.69; H -2.39 -2.45 1.35; H -0.62 -2.29 1.53; N -1.58 -0.57 0.77; C -2.83 0.17 0.87; H -2.85 0.99 0.15; H -2.97 0.59 1.88; H -3.68 -0.50 0.65; C 1.95 -0.40 2.05; H 1.64 -0.19 3.10; H 1.64 -1.43 1.81; H 3.06 -0.36 2.02; N 1.36 0.55 1.13; C 1.75 1.91 1.43; H 1.37 2.61 0.67; H 2.85 2.00 1.45; H 1.36 2.25 2.41; C 2.09 -1.74 -1.02; H 2.45 -2.68 -0.56; H 2.68 -0.91 -0.62; H 2.28 -1.81 -2.11; N 0.68 -1.54 -0.75; C -0.15 -2.59 -1.30; H -0.01 -2.69 -2.39; H -1.21 -2.39 -1.10; H 0.11 -3.57 -0.85; O -1.09 2.46 1.19; C -1.35 3.39 0.44; H -1.77 4.35 0.83; O -1.20 3.40 -0.85; H -0.79 2.43 -1.13"}], "lowest_complexes_found": [{"what": "the products' complex", "enthalpy_over_the_free_reactants_at_298_K_kJ_mol": {"ωB97M-V": -103.1, "PW6B95-D3(BJ)": -104.4, "PBE0-D3(BJ)": -87.2, "r²SCAN-D4": -103.2, "range": "17.2 kJ/mol, 17% of their mean size", "signs": "agree"}, "entropy_at_298_K_J_mol_K": -195.9, "parting": ["V–N 2.35 Å, order 0.29", "H–O 2.27 Å, order 0.00"], "forming": ["V–O 2.22 Å, order 0.42; summed over that group's 2 donor atoms, 0.83", "H–N 1.02 Å, order 0.94"], "charge_on_the_first_reactants_atoms_e": 0.16, "spin_on_them": 0.98}, {"what": "the reactants' complex", "enthalpy_over_the_free_reactants_at_298_K_kJ_mol": {"ωB97M-V": -40.6, "PW6B95-D3(BJ)": -36.9, "PBE0-D3(BJ)": -44.8, "r²SCAN-D4": -46.5, "range": "9.6 kJ/mol, 23% of their mean size", "signs": "agree"}, "entropy_at_298_K_J_mol_K": -157.2, "parting": ["V–N 1.91 Å, order 0.79", "H–O 1.04 Å, order 0.82"], "forming": ["V–O 3.78 Å, order 0.00", "H–N 1.64 Å, order 0.15"], "charge_on_the_first_reactants_atoms_e": 0.13, "spin_on_them": 1.0}]}], "rates": {"°C": [100, 200, 300, 400], "log10_rate_constant_cm3_per_molecule_and_s": {"ωB97M-V": [-11.7, -12.4, -12.9, -13.2], "PW6B95-D3(BJ)": [-11.9, -12.6, -13.0, -13.3], "PBE0-D3(BJ)": [-11.5, -12.3, -12.8, -13.1], "r²SCAN-D4": [-10.5, -11.4, -12.1, -12.5], "range": [1.4, 1.2, 0.9, 0.8]}, "ωB97M-V_log10_chance_per_collision": [-2.2, -3.0, -3.5, -3.8], "ωB97M-V_limited_at_300_°C_by": "a saddle", "ωB97M-V_tunnelling_factor_at_the_highest_saddle": [1.0, 1.0, 1.0, 1.0]}, "doubts": ["Some of these results are doubtful; see the notes after them."], "notes_on_the_results": {"doubts": ["Its highest saddle lies below the free reactants in electronic energy, where transition-state theory overstates the rate. No barrier was sought on the way into the complex before it."]}, "run_times": ["search over shapes, conformers and spins, with the learned potential OrbMol-v2, 2 runs (32 to 37 atoms): 221 to 227 s each on 16 vCPUs (AMD EPYC).", "ωB97X-D3(BJ) relaxations and vibrations, and single points in four functionals, in PySCF, 2 runs (32 to 37 atoms): 9,527 to 13,622 s each on 16 vCPUs (AMD EPYC, Intel Xeon).", "search over shapes, conformers and spins, with the learned potential OrbMol-v2, 2 runs (5 to 10 atoms): 21 to 25 s each on 4 vCPUs (AMD EPYC).", "ωB97X-D3(BJ) relaxations and vibrations, and single points in four functionals, in PySCF, 2 runs (5 to 10 atoms): 63 to 95 s each on 4 vCPUs (AMD EPYC).", "search for a reaction's path, with the learned potential OrbMol-v2, 2 runs (42 atoms): 3,092 to 4,955 s each on 16 vCPUs (AMD EPYC, Intel Xeon).", "ωB97X-D3(BJ) saddle search and vibrations, and single points in four functionals, in PySCF (42 atoms): 13,056 s on 32 vCPUs (AMD EPYC).", "ωB97X-D3(BJ) relaxation of a complex, its vibrations, and single points in four functionals, in PySCF, 2 runs (42 atoms): 14,738 to 15,467 s each on 32 vCPUs (Intel Xeon)."]}